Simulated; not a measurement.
{"formula": "La5Sn2As", "space_group": "I4/mcm", "property": "Bader charges", "method": {"name": "r²SCAN, with Bader's analysis of the density", "program": "our DFT code", "known_error": "In our tests on over 100 crystals, our DFT code's and VASP's mean charges of an element differed by 0.01 e in the median, and by about 0.3 e at most, in perchlorates, where our DFT code's match a calculation with all the electrons."}, "notes": ["Sites are numbered by element in the order of the structure's list, and are given only where an element's atoms differ by 0.05 e or more.", "A Bader charge is not an oxidation state: in a salt it's usually smaller, and in an alloy it also counts how the atoms share the space.", "Our own script averages the atoms' charges, and gives any maximum of the density on a bond between two like atoms of a non-metal or metalloid to those atoms.", "Electrons between the atoms, as in an electride, count as an atom's unless the density has a maximum there.", "The values leave out spin–orbit coupling.", "The remaining notes are on the crystal's structure and ground state.", "r²SCAN can give a metal moments that are too large, or that the real one lacks, and can choose the wrong order."], "caution": "The crystal's structure or ground state is in some doubt; see the notes after the results.", "structure": {"cell": {"a": 8.453, "c": 14.065}, "sites": [["La", "4c", 0, 0, 0], ["La", "16l", 0.1684, 0.6684, 0.1542], ["Sn", "8h", 0.3706, 0.8706, 0], ["As", "4a", 0, 0, 0.25]], "relaxed_in": "r²SCAN", "starting_structure": "a guess, made by putting other elements into a known structure and scaling its cell"}, "values": {"mean_charges_e": {"La": 1.02, "Sn": -1.63, "As": -1.83}, "charges_of_unlike_sites_e": {"La1": 1.11, "La2": 0.99}, "mean_basin_volumes_Å3": {"La": 28.0, "Sn": 36.8, "As": 37.5}}, "ground_state": {"method": "r²SCAN", "program": "our DFT code", "energy_above_hull_meV_per_atom": 125, "magnetic_order": "ferromagnetic", "kind_of_order_is_decided_in_this_method": false}, "notes_on_the_results": {"notes": ["The remaining notes are on the crystal's structure and ground state.", "The magnetic order is undecided, since the lowest states are too close to rank with confidence."]}, "run_times": {"this_property": ["Our DFT code, r²SCAN single point with Bader charges (16 atoms, 200 k-points, spin-polarised): 2.1 min on 16 vCPUs (Intel Xeon)."]}}